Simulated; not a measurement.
{"property": "segregation of a dopant, solute or vacancy to a planar fault", "host": "Nb", "host_structure": "bcc", "fault": "top of the slip by 1/2[1 -1 1] on (1 1 0)", "guest": "Sb on a site of Nb", "series": ["Guests on sites of Nb at the top of the slip by 1/2[1 -1 1] on (1 1 0) in bcc Nb"], "definition": "A segregation energy is that of the cell with the guest at a site, less that with it at the reference, 10.6 Å from the fault's middle. A negative one means that the fault binds the guest. The crystal has slipped by 0.50 of the vector, where its energy is highest, so a negative one lowers the barrier to slip.", "method": "r²SCAN, with plane waves and PAW, in a fixed periodic cell of 108 sites, in which the faults lie 21 Å apart and the guest 9.3 Å from its images. The learned potential PET-MAD, which knows no charge, relaxed 15 starts, with the guest or its neighbours pushed off each site. r²SCAN relaxed every atom, from each ideal site, keeping each start's symmetry, with each atomic plane's centre held sideways. The plane waves faded out smoothly about a cutoff of 330 eV, with Gaussian smearing of 0.2 eV, and energies are taken to zero width. It was relaxed on 4×3×1 k-points, and its energy is on 7×6×2 (generalised). The DFT code's search for lower electronic states ran on each final structure, on the coarser mesh, and included magnetic ones. PBEsol and RPBE repeated the main sites as single points on r²SCAN's structures, at 300 and 300 eV. The structures were scaled by 0.991 for PBEsol and 1.008 for RPBE, which brings the pure host to that functional's own volume. There is no spin–orbit coupling, and no vibration or temperature. Neighbours are listed out to 3.49 Å, or to 1.22 times the nearest one's distance if that is more.", "known_errors": "These segregation energies haven't been checked against measurements. Wider or longer cells, or denser k-meshes, moved the energies of ten substitutional solutes in nonmagnetic elemental metals by 0.005 eV (5%) on average, and at most by 0.02. Larger cells weren't tried in compounds. A search with three times the starts and no symmetry changed one of 13 cases drawn at random, none of them an interstitial, by over 0.01 eV. That was Ni in TiN, by 0.06, which can leave its site in several directions. A metal's expansion is an estimate, corrected by the finer mesh's stress and a guessed stiffness, and can differ by 0.05 Å from its relaxed structure's.", "segregation_energy_on_the_site_nearest_the_fault's_middle_eV": {"r2SCAN": -0.045, "PBEsol": -0.071, "RPBE": -0.077}, "agreement": "The methods agree on the sign. They span 0.032, or 50% of their mean size.", "sites": [{"height_ang": -1.25, "segregation_energy_eV": {"r2SCAN": -0.045, "PBEsol": -0.071, "RPBE": -0.077}, "r2SCAN": {"without_the_guest": {"neighbours_ang": "4 Nb at 2.861, 2 Nb at 2.868, 2 Nb at 2.882, 2 Nb at 3.304, 2 Nb at 3.310", "bader_charge_e": -0.02}, "neighbours_ang": "1 Nb at 2.863, 1 Nb at 2.871, 2 Nb at 2.914, 1 Nb at 2.920, 2 Nb at 2.926, 1 Nb at 2.930, 2 Nb at 3.221, 1 Nb at 3.225, 1 Nb at 3.248", "move_off_the_site_ang": 0.13, "bader_charge_e": -1.08, "segregation_on_the_coarser_mesh_eV": -0.043}}, {"height_ang": -3.6, "segregation_energy_eV": {"r2SCAN": 0.189, "PBEsol": 0.185, "RPBE": 0.173}, "r2SCAN": {"without_the_guest": {"neighbours_ang": "2 Nb at 2.846, 4 Nb at 2.861, 2 Nb at 2.868, 2 Nb at 3.291, 2 Nb at 3.304, 2 Nb at 3.310", "bader_charge_e": 0.02}, "neighbours_ang": "3 Nb at 2.916, 1 Nb at 2.922, 2 Nb at 2.930, 1 Nb at 2.947, 1 Nb at 2.952, 1 Nb at 3.252, 3 Nb at 3.268, 2 Nb at 3.308", "move_off_the_site_ang": 0.01, "bader_charge_e": -1.07, "segregation_on_the_coarser_mesh_eV": 0.189}}, {"height_ang": -5.91, "segregation_energy_eV": {"r2SCAN": 0.092}, "r2SCAN": {"without_the_guest": {"neighbours_ang": "2 Nb at 2.846, 6 Nb at 2.862, 2 Nb at 3.291, 4 Nb at 3.305", "bader_charge_e": 0.01}, "neighbours_ang": "5 Nb at 2.922, 3 Nb at 2.926, 1 Nb at 3.274, 2 Nb at 3.279, 1 Nb at 3.287, 2 Nb at 3.297", "move_off_the_site_ang": 0.03, "bader_charge_e": -1.08, "segregation_on_the_coarser_mesh_eV": 0.102}}, {"height_ang": -8.25, "segregation_energy_eV": {"r2SCAN": -0.011}, "r2SCAN": {"without_the_guest": {"neighbours_ang": "8 Nb at 2.862, 6 Nb at 3.305", "bader_charge_e": 0.0}, "neighbours_ang": "7 Nb at 2.930, 1 Nb at 2.934, 2 Nb at 3.279, 3 Nb at 3.291, 1 Nb at 3.295", "move_off_the_site_ang": 0.0, "bader_charge_e": -1.08, "segregation_on_the_coarser_mesh_eV": 0.001}}, {"height_ang": -10.59, "role": "the reference", "stands_at_eV": 0.0, "r2SCAN": {"without_the_guest": {"neighbours_ang": "8 Nb at 2.861, 6 Nb at 3.304", "bader_charge_e": 0.0}, "neighbours_ang": "4 Nb at 2.928, 4 Nb at 2.934, 2 Nb at 3.277, 4 Nb at 3.287", "move_off_the_site_ang": 0.0, "bader_charge_e": -1.08}}], "change_in_the_fault's_energy_for_each_percent_of_those_sites_mJ_per_m2": {"about": "It's an estimate for dilute guests spread at random, with no segregation. One part sums the energies on the 6 atomic planes of Nb nearest the fault, and is uncertain by about 1.4, from the reference alone. The other is from the fault's own stress, as each per cent changes the lattice by +0.047%, taken as alike along all axes.", "r2SCAN": 10.7, "its_parts": {"from_the_sites": 9.8, "from_the_lattice": 0.9}}, "relaxation_volume_at_the_reference_from_the_cell's_pressure_r2SCAN_ang3": 2.5, "clean_fault_r2SCAN": {"energy_mJ_per_m2": 670, "expansion_along_the_normal_ang": 0.15, "volume_for_each_site_ang3": 18.16}, "perfect_crystal_r2SCAN": {"space_group": "Im-3m (229)", "unstrained_cell_to_which_the_indices_refer": {"a_ang": 3.304, "b_ang": 3.304, "c_ang": 3.304, "alpha": 90.0, "beta": 90.0, "gamma": 90.0}, "bulk_modulus_at_fixed_shape_and_sites_GPa": 174}, "structures_r2SCAN": {"about": "The atoms are those nearest the guest, in Å from it, with z along the fault's normal.", "cell_ang": [[7.629, -5.395, 0.0], [1.907, 10.79, 0.0], [-1.431, 0.0, 21.181]], "at_a_height_of_-1.25_ang": ["Sb 0.000 0.000 0.000", "Nb -1.006 -1.363 -2.308", "Nb 1.010 1.390 -2.301", "Nb 0.948 -2.751 0.143", "Nb -2.913 0.079 0.116", "Nb 2.918 -0.054 0.113", "Nb 1.416 0.053 2.558", "Nb -0.942 2.768 0.157", "Nb -1.425 -0.005 2.560", "Nb 1.902 -1.346 -2.222", "Nb -1.896 1.369 -2.218", "Nb -1.900 -2.602 0.139", "Nb 1.900 2.630 0.142", "Nb -0.479 -2.754 2.667", "Nb 0.477 2.786 2.677", "Nb 2.371 -2.669 2.630", "Nb -2.381 2.697 2.639", "Nb 0.002 0.013 -4.569", "Nb -0.009 -4.033 -2.200", "Nb 0.007 4.058 -2.197", "Nb -3.845 -1.326 -2.230", "Nb 3.838 1.354 -2.234", "Nb -3.811 2.712 0.134", "Nb -4.263 0.008 2.637", "Nb -3.332 -2.715 2.644", "Nb 3.347 2.732 2.644", "Nb 0.477 -1.319 4.951", "Nb -0.486 1.347 4.956"], "at_the_reference": ["Sb 0.000 0.000 0.000", "Nb 0.979 1.374 -2.392", "Nb -0.979 -1.374 2.392", "Nb 0.979 1.376 2.393", "Nb -0.979 -1.376 -2.393", "Nb -0.973 2.767 -0.002", "Nb 0.973 -2.767 0.002", "Nb 2.934 -0.002 -0.003", "Nb -2.934 0.002 0.003", "Nb 1.895 2.674 -0.002", "Nb -1.895 -2.674 0.002", "Nb -1.897 1.345 2.322", "Nb -1.897 1.343 -2.325", "Nb 1.897 -1.343 2.325", "Nb 1.897 -1.345 -2.322", "Nb 3.815 -2.697 0.000", "Nb -0.003 4.050 2.347", "Nb 0.003 -4.050 -2.347", "Nb -0.002 4.049 -2.351", "Nb 3.822 1.343 2.347", "Nb -3.822 -1.343 -2.347", "Nb 0.002 -4.049 2.351", "Nb 0.003 0.000 -4.683", "Nb -0.003 0.000 4.683", "Nb 3.822 1.345 -2.350", "Nb -3.822 -1.345 2.350"]}, "run_times": ["r²SCAN relaxation of the perfect crystal, in the DFT code (1 atoms): 10 s on 8 vCPUs (AMD EPYC).", "r²SCAN single points of the perfect crystal, in the DFT code (9 atoms): 92 s on 8 vCPUs (AMD EPYC).", "r²SCAN relaxations and single points along a slip, in the DFT code (9 atoms): 544 s on 16 vCPUs (AMD EPYC).", "a search of a guest's sites and forms on the learned potential PET-MAD (108 atoms): 36 s on 16 vCPUs (Intel Xeon).", "r²SCAN runs of the wide cell without a guest, in the DFT code, 2 runs (108 atoms): 255 to 439 s each on 16 vCPUs (AMD EPYC).", "r²SCAN relaxation and single point of a guest at one site, in the DFT code, 5 runs (108 atoms): 1,261 to 2,204 s each on 16 vCPUs (AMD EPYC, AMD EPYC 9755, Intel Xeon).", "PBEsol search for the perfect crystal's volume, in the DFT code (1 atoms): 4 s on 8 vCPUs (AMD EPYC).", "PBEsol single points on r²SCAN's structures, in the DFT code, 3 runs (108 atoms): 429 to 577 s each on 16 vCPUs (AMD EPYC, AMD EPYC 9755, Intel Xeon).", "RPBE search for the perfect crystal's volume, in the DFT code (1 atoms): 4 s on 8 vCPUs (AMD EPYC).", "RPBE single points on r²SCAN's structures, in the DFT code, 3 runs (108 atoms): 367 to 449 s each on 16 vCPUs (AMD EPYC)."]}